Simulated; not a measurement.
{"formula": "BaSr2Si3O9", "space_group": "P-1", "property": "Bader charges", "method": {"name": "r²SCAN, with Bader's analysis of the density", "program": "our DFT code", "known_error": "In our tests on over 100 crystals, our DFT code's and VASP's mean charges of an element differed by 0.01 e in the median, and by about 0.3 e at most, in perchlorates, where our DFT code's match a calculation with all the electrons."}, "notes": ["Sites are numbered by element in the order of the structure's list, and are given only where an element's atoms differ by 0.05 e or more.", "A Bader charge is not an oxidation state: in a salt it's usually smaller, and in an alloy it also counts how the atoms share the space.", "Our own script averages the atoms' charges, and gives any maximum of the density on a bond between two like atoms of a non-metal or metalloid to those atoms.", "The remaining notes are on the crystal's structure and ground state.", "The gap in r²SCAN is typically 20 to 30% too narrow, by our tests."], "structure": {"cell": {"a": 6.93, "b": 6.949, "c": 9.882, "alpha": 82.87, "beta": 69.8, "gamma": 77.03}, "sites": [["Ba", "2i", 0.1932, 0.0617, 0.1529], ["Sr", "2i", 0.2548, 0.736, 0.5019], ["Sr", "2i", 0.4307, 0.571, 0.831], ["Si", "2i", 0.013, 0.5597, 0.2025], ["Si", "2i", 0.2233, 0.2293, 0.5238], ["Si", "2i", 0.3415, 0.1058, 0.7853], ["O", "2i", 0.0029, 0.3526, 0.6421], ["O", "2i", 0.109, 0.2431, 0.8734], ["O", "2i", 0.1147, 0.6173, 0.761], ["O", "2i", 0.1532, 0.1209, 0.4207], ["O", "2i", 0.2496, 0.4932, 0.1012], ["O", "2i", 0.3081, 0.0535, 0.6361], ["O", "2i", 0.3824, 0.9149, 0.8875], ["O", "2i", 0.3903, 0.3684, 0.4488], ["O", "2i", 0.4764, 0.7708, 0.2482]], "relaxed_in": "r²SCAN", "starting_structure": "a guess, made by putting other elements into another crystal's structure, and relaxing or resizing it with learned potentials"}, "values": {"mean_charges_e": {"Ba": 1.65, "Sr": 1.67, "Si": 3.3, "O": -1.65}, "charges_of_unlike_sites_e": {"O1": -1.7, "O2": -1.71, "O3": -1.63, "O4": -1.63, "O5": -1.63, "O6": -1.7, "O7": -1.63, "O8": -1.63, "O9": -1.63}, "mean_basin_volumes_Å3": {"Ba": 25.4, "Sr": 16.7, "Si": 2.8, "O": 16.7}}, "ground_state": {"method": "r²SCAN", "program": "our DFT code", "energy_above_hull_meV_per_atom": 2, "magnetic_order": "none"}, "run_times": {"this_property": ["Our DFT code, r²SCAN single point with Bader charges (30 atoms, 112 k-points): 31 s on 16 vCPUs (AMD EPYC)."]}}